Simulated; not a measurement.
{"formula": "FrLa3F10", "space_group": "Fm-3m", "property": "orbital make-up of the electronic states", "method": {"name": "r²SCAN, with Löwdin's projections of the states", "program": "our DFT code", "known_error": "In our tests on 61 crystals, our DFT code and VASP agreed within 0.05 eV on a centre and 1 point on a share nine times in ten, but another choice of orbitals often changes a share by 10 to 60% of itself, and typically moves a centre by 0.1 eV, or by 0.3 for an early metal's d and 0.7 for a metal's p."}, "notes": ["Our DFT code projects the states on free atoms' orbitals, made orthogonal by Löwdin's method, and our own script averages over energy, so counts and shares are approximate.", "A shell's centre is the mean energy of the middle 80% of its filled states, over all its element's atoms, and its marks are the means around their 10% and 90% points. Its count includes its share of the bonds, so a formally empty shell has one too.", "What a shell has below the lowest energy that is counted, as in the 2s bands of N, O and F, is left out, so its count can be short.", "Energies are from the valence-band top, and states are counted down to −12 eV. A shell may have gaps between its marks, so its centre is a mean and needn't be a level. Weight in a distant band can pull a mark far out, and the centre too.", "The shares of the highest filled and the lowest empty state are means over any states that are degenerate with them. Those within 0.3 eV can differ, since a flatter band nearby can outweigh that state.", "The rest of the states lies in shells that aren't named, such as most elements' outer s, or in no orbital, as between the atoms. Most metals' empty p shells aren't projected on, so their neighbours' counts and shares take in part of that weight.", "The d shell of La is wide enough to take in part of the neighbours' states, so its weight in the filled states can be too high.", "The f shell of La is empty in the free atom, so its count is mixed in from other states, and its weight in the filled states depends much on the projection.", "r²SCAN puts the empty f levels of La too low, so their share of the lowest empty states can be too high.", "The values leave out spin–orbit coupling.", "The remaining notes are on the crystal's structure and ground state.", "Nearly all the compounds of Fr from which the hull is built are copies of like elements' compounds, so a missing competing phase is likelier than usual.", "The gap of a halide in r²SCAN is typically 25 to 35% too narrow, by our tests.", "With spin–orbit coupling a gap in r²SCAN is usually too narrow, so it needn't be nearer the real one than the gap without."], "structure": {"cell": {"a": 12.439}, "sites": [["Fr", "8c", 0.25, 0.25, 0.25], ["La", "24e", 0.2602, 0, 0], ["F", "32f", 0.3912, 0.3912, 0.3912], ["F", "48h", 0, 0.1648, 0.1648]], "relaxed_in": "r²SCAN", "starting_structure": "a guess, made by putting other elements into another crystal's structure, with its cell estimated from like compounds, by learned potentials and a fit to DFT's volumes"}, "values": {"filled_shells": {"La 5d": {"electrons_per_atom": 0.9, "centre_eV": -1.7, "lower_mark_eV": -2.7, "upper_mark_eV": -0.7}, "La 4f": {"electrons_per_atom": 0.2, "centre_eV": -0.95, "lower_mark_eV": -2.0, "upper_mark_eV": -0.2}, "F 2p": {"electrons_per_atom": 5.5, "centre_eV": -0.93, "lower_mark_eV": -2.2, "upper_mark_eV": -0.2}}, "shares_within_0.3_eV_of_the_valence_band_top_percent": {"F 2p": 95, "La 5d": 1, "La 4f": 1, "the rest": 4}, "shares_within_0.3_eV_of_the_conduction_band_bottom_percent": {"La 4f": 84, "La 5d": 8, "F 2p": 2, "the rest": 6}, "shares_of_the_highest_filled_state_percent": {"F 2p": 96, "La 4f": 1, "the rest": 4}, "shares_of_the_lowest_empty_state_percent": {"La 4f": 72, "La 5d": 8, "F 2p": 1, "the rest": 19}}, "ground_state": {"method": "r²SCAN", "program": "our DFT code", "energy_above_hull_meV_per_atom": 8, "magnetic_order": "none"}, "run_times": {"this_property": ["Our DFT code, r²SCAN single point with density of states (28 atoms, 4×4×4 k-mesh, 8×8×8 k-mesh for the density of states): 21 s on 16 vCPUs (Intel Xeon)."]}}